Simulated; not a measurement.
{"property": "energy of slip along a plane", "host": "GaP", "host_structure": "zinc-blende", "slip": "slip by 1/6[1 1 -2] on (1 1 1), in the glide set", "condition": "+3% of normal strain", "series": ["The slip by 1/6[1 1 -2] on (1 1 1), in the glide set in zinc-blende GaP, by normal strain"], "definition": "It's the generalised stacking-fault energy: the excess over the perfect crystal, for each unit of area, as the crystal above a plane slips on that below. Its highest value is the unstable fault energy, and isn't a dislocation's Peierls barrier. On the straight path the atoms and the cell relax only along the normal. No atom relaxes along the vector, and the plane keeps its smallest cell, so a lower route may exist. The strain lies along the normal, with the plane's lattice held. Every functional's energy is at r²SCAN's constant normal stress, and counts the work done against that, which is most of the strain's effect, so their agreement on it says little.", "method": "r²SCAN, with plane waves and PAW, in a leaning periodic cell of 14 atoms with no vacuum, and one slip plane in its 23 Å. The learned potential PET-MAD mapped 99 shifts, up to 0.8 Å to either side of the straight path, in the unstrained neutral crystal. It found no route over 4% lower, and r²SCAN's top fell by under 2% when it was shaken and freed sideways. The plane waves faded out smoothly about a cutoff of 360 eV, with Gaussian smearing of 0.05 eV, and energies are taken to zero width. It was relaxed on 7×7×1 (generalised) k-points, and its energy is on 12×12×1 (generalised). The DFT code's search for lower electronic states ran on each final structure, and included magnetic ones. HSE06, PBEsol and LDA repeated the highest points and the end as single points on r²SCAN's structures, at 300, 300 and 300 eV. The structures were scaled by 0.998 for PBEsol and 0.989 for LDA, which brings the pure host to that functional's own volume. HSE06 took the coarser mesh, and its energies add r²SCAN's change from that to the finer one. There is no spin–orbit coupling, and no vibration or temperature. Neighbours are listed out to 2.88 Å, or to 1.22 times the nearest one's distance if that is more.", "known_errors": "The energy of slip hasn't been checked against measurements. Cells half as long again moved six curves' tops by 0.3% on average. A search on a wider grid, with about four times the points, found no lower unbroken path for any of 20 curves drawn at random. The effect of strain or of carriers hasn't been checked against measurements.", "geometry_r2SCAN": {"vector_in_the_printed_cells_ang": [1.928, 1.113, 0.0], "its_length_ang": 2.226, "gap_between_the_atomic_planes_ang": 0.832}, "straight_path": {"highest_energy_mJ_per_m2": {"r2SCAN": 1322, "HSE06": 1331, "PBEsol": 1291, "LDA": 1356}, "agreement": "The methods agree on the sign. They span 65, or 5% of their mean size.", "its_share_of_the_vector": 0.5, "steepest_slope_r2SCAN_GPa": 19.64, "curve_r2SCAN": {"share_of_the_vector": [0.1, 0.2, 0.3, 0.4, 0.5, 0.6, 0.7, 0.8, 0.9, 1.0], "energy_mJ_per_m2": [215, 636, 1012, 1245, 1322, 1251, 1025, 657, 244, 31.7], "restoring_stress_GPa": [16.75, 19.14, 13.96, 6.89, 0.13, -6.59, -13.59, -18.76, -16.47, 0.0], "expansion_along_the_normal_ang": [0.04, 0.1, 0.16, 0.2, 0.22, 0.2, 0.17, 0.11, 0.06, 0.03], "gap_on_the_mesh_eV": [1.46, 0.9, 0.58, 0.45, 0.41, 0.46, 0.58, 0.86, 1.37, 1.78], "shortest_distance_across_the_plane_ang": ["P–Ga 2.30", "P–Ga 2.26", "P–Ga 2.24", "P–Ga 2.23", "P–Ga 2.23", "P–Ga 2.23", "P–Ga 2.24", "P–Ga 2.26", "P–Ga 2.30", "P–Ga 2.38"]}, "at_the_highest_point_r2SCAN": {"on_the_coarser_mesh_mJ_per_m2": 1338, "nearest_inequivalent_atoms": [{"element": "P", "height_ang": -3.77, "neighbours_ang": "3 Ga at 2.377, 1 Ga at 2.403", "bader_charge_e": -0.91}, {"element": "Ga", "height_ang": -2.94, "neighbours_ang": "4 P at 2.377", "bader_charge_e": 0.94}, {"element": "P", "height_ang": -0.56, "neighbours_ang": "2 Ga at 2.232, 1 Ga at 2.375", "bader_charge_e": -0.93}, {"element": "Ga", "height_ang": 0.56, "neighbours_ang": "2 P at 2.232, 1 P at 2.379", "bader_charge_e": 0.89}, {"element": "P", "height_ang": 2.94, "neighbours_ang": "4 Ga at 2.377", "bader_charge_e": -0.92}, {"element": "Ga", "height_ang": 3.78, "neighbours_ang": "3 P at 2.377, 1 P at 2.403", "bader_charge_e": 0.92}], "cell_ang": [[3.855, 0.0, 0.0], [1.928, 3.339, 0.0], [-0.964, 1.669, 22.91]], "atoms_ang": ["Ga 1.928 1.113 0.306", "P 1.928 1.113 2.708", "Ga 3.855 2.226 3.545", "P 3.855 2.226 5.948", "Ga 1.928 3.339 6.782", "P 1.928 3.339 9.157", "Ga 2.891 1.669 10.282", "P 2.891 1.669 12.661", "Ga 0.964 2.782 13.496", "P 0.964 2.782 15.899", "Ga 2.891 3.895 16.736", "P 2.891 3.895 19.139", "Ga 2.891 1.669 19.976", "P 2.891 1.669 22.378"]}}, "energy_at_the_straight_path's_end_mJ_per_m2": {"r2SCAN": 31.7, "PBEsol": 25.5, "LDA": 27.6}, "perfect_crystal_r2SCAN": {"space_group": "F-43m (216)", "unstrained_cell_to_which_the_indices_refer": {"a_ang": 5.452, "b_ang": 5.452, "c_ang": 5.452, "alpha": 90.0, "beta": 90.0, "gamma": 90.0}, "bulk_modulus_at_fixed_shape_and_sites_GPa": 88, "unstrained_gap_eV": 1.85, "stress_xx_yy_zz_GPa_tension_positive": [1.0, 1.0, 5.2], "atoms": [{"element": "Ga", "neighbours_ang": "3 P at 2.376, 1 P at 2.410", "bader_charge_e": 0.92}, {"element": "P", "neighbours_ang": "3 Ga at 2.376, 1 Ga at 2.410", "bader_charge_e": -0.92}]}, "run_times": ["r²SCAN relaxation of the perfect crystal, in the DFT code (2 atoms): 7 s on 8 vCPUs (AMD EPYC).", "a search of paths of slip on the learned potential PET-MAD (8 atoms): 19 s on 16 vCPUs (AMD EPYC).", "r²SCAN single points of the perfect crystal, in the DFT code (14 atoms): 21 s on 8 vCPUs (AMD EPYC).", "r²SCAN relaxations and single points along a slip, in the DFT code, 2 runs (14 atoms): 50 to 630 s each on 16 vCPUs (Intel Xeon).", "HSE06 single points on r²SCAN's structures, in the DFT code (14 atoms): 178 s on 16 vCPUs (Intel Xeon).", "PBEsol search for the perfect crystal's volume, in the DFT code (2 atoms): 5 s on 8 vCPUs (AMD EPYC).", "PBEsol single points on r²SCAN's structures, in the DFT code (14 atoms): 37 s on 16 vCPUs (Intel Xeon).", "LDA search for the perfect crystal's volume, in the DFT code (2 atoms): 5 s on 8 vCPUs (AMD EPYC).", "LDA single points on r²SCAN's structures, in the DFT code (14 atoms): 64 s on 16 vCPUs (Intel Xeon)."]}